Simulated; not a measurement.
{"material": "Fd-3m Ca₂Ta₂O₇(110) on R-3m CdCN₂(01-12)", "family": "junctions of semiconductors and insulators", "design": {"substrate": "CdCN2", "film": "Ca2Ta2O7", "fit": 1}, "method": "One abrupt interface between two stoichiometric slabs in vacuum, at 0 K, with the film strained to the substrate. Indices are on the axes of each space group's standard setting. Each crystal was relaxed beforehand in r²SCAN+rVV10 in VASP. The learned potential PET-MAD ranked its faces and endings, and with D3 chose the arrangement, and but for magnetic metals and some other magnets set the film's thinning and inner displacements and each slab's far face, which DFT holds as they are. r²SCAN+rVV10 in our DFT code (PAW, 480 eV, dipole correction) relaxed up to 6 Å on each side of the interface, and the same atoms of each slab alone, for up to three pairs of endings. The values are those of the pair with the highest work of separation less the cost of its two cuts, which is the potential's less what the bare slabs gain in DFT. Band edges are those of the unstrained bulk crystals in HSE06, plus any spin–orbit shift from r²SCAN in VASP, lined up by the atoms' potentials in each slab's middle, and followed to the interface along any field there.", "check_against_measurements": {"summary": "The valence offsets were compared with published measurements on 103 pairs, whatever face was measured, and the conduction offsets on 40, many of them derived from measured gaps. They were 0.91 and 0.93 eV off (root mean square). Half of the valence offsets were within 0.38 eV, but 19 missed by over 1 eV, and the worst by 3.9 eV. Sorted afterwards, those with a face that is said to be made neutral by a partly filled plane, or with a warning of a field, did no better than predicting no change, and those with a gap of over 6 eV were about 1.2 eV off. The work and the dipole are unchecked. About a fifth of the library was added after this comparison: most of its magnets, ordered alloys and semimetals, every crystal of over 24 atoms, and those with Pr, Nd or a noble gas.", "properties": {"valence offset": {"bar": "missed, with a mean error in a change of 0.92 eV, against a bar of 0.35 and 1.76 for predicting no change", "least_change_taken_as_resolved": "0.95 eV"}, "conduction offset": {"bar": "missed, with a mean error in a change of 0.70 eV, against a bar of 0.35 and 1.42 for predicting no change", "least_change_taken_as_resolved": "0.95 eV"}}}, "known_limit": "Our DFT code often warns that a k-mesh, which is shifted off Γ, lacks the crystal's symmetry. For 107 bulk crystals with that warning, the HSE06 gaps were within 0.1 eV of VASP's. Its effect on the slabs is untested.", "warnings": ["Nothing tests how far the two crystals would react in time, or whether this interface could be grown. Other faces, endings or oxygen contents can give very different values."], "caution": "Some of these results are doubtful; see the notes after them.", "substrate": {"formula": "CdCN2", "space_group": "R-3m", "lattice_lengths_A": [3.533, 3.533, 14.586], "face": "(01-12)", "cells_in_the_ending": 1, "outer_planes_before_relaxing": "N, CdC at 0.5 Å, N at 1.0 Å, N at 2.8 Å", "on_the_relaxed_bare_face": "each element's outermost atom lies at a depth of 0.0 Å for N, 0.3 Å for C and 0.4 Å for Cd", "hse06_gap_eV": 3.6, "r2scan_rvv10_gap_without_spin_orbit_coupling_eV": 2.73, "spin_orbit_coupling_included": true, "bare_ionisation_energy_eV": 5.71, "bare_electron_affinity_eV": 2.11}, "film": {"formula": "Ca2Ta2O7", "space_group": "Fd-3m", "lattice_lengths_A": [10.412, 10.412, 10.412], "face": "(110)", "cells_in_the_ending": 1, "outer_planes_before_relaxing": "O₂, CaTa at 0.4 Å, O₂ at 0.8 Å, Ca₂Ta₂O₆ at 2.3 Å (the cut goes through a plane of O₄, and leaves it partly filled, with O₂)", "on_the_relaxed_bare_face": "each element's outermost atom lies at a depth of 0.0 Å for O, 0.5 Å for Ca and 0.5 Å for Ta", "note": "The lattice lengths are the unstrained crystal's, and the bare levels the strained film's.", "hse06_gap_eV": 3.71, "r2scan_rvv10_gap_without_spin_orbit_coupling_eV": 2.78, "spin_orbit_coupling_included": true, "bare_ionisation_energy_eV": 6.14, "bare_electron_affinity_eV": 2.43}, "fit": "1 cell of Ca₂Ta₂O₇(110) on 4 of CdCN₂(01-12), with [1-10] along [2-1-10], in 74.5 Å² and 222 atoms; the film is strained by +1.3% and −4.0% in the plane and +0.6% along its normal", "values": {"valence_offset_eV": -0.2, "conduction_offset_eV": -0.09, "work_of_separation_J_per_m2": 0.78, "shortest_distance_across_A": 2.19, "interface_dipole_eV": 0.23, "alignment": "between types I and II, as the two conduction edges are nearly level"}, "standard_errors": {}, "definitions": {"valence_offset_eV": "The film's valence edge less the substrate's.", "conduction_offset_eV": "The film's conduction edge less the substrate's.", "work_of_separation_J_per_m2": "The energy to part the interface into two relaxed slabs, with the film still strained.", "shortest_distance_across_A": "The shortest distance between an atom of the substrate and one of the film.", "interface_dipole_eV": "How far joining raises the film's levels against the substrate's, from where a common vacuum level puts them."}, "search": ["the learned potential PET-MAD, with D3's dispersion, relaxed 32 placings, and has a work of separation of 0.76 J/m² for this one", "CdCN₂ ends, before relaxing and in one cell of its face, in N, CdC at 0.5 Å, N at 1.0 Å, N at 2.8 Å", "Ca₂Ta₂O₇ ends, before relaxing and in one cell of its face, in O₂, CaTa at 0.4 Å, O₂ at 0.8 Å, Ca₂Ta₂O₆ at 2.3 Å (the cut goes through a plane of O₄, and leaves it partly filled, with O₂)"], "other_endings": [], "bonding": "shortest distance across 2.19 Å (Ta–N, the film's atom first); contacts within 1.17 times their covalent radii and 0.7 Å of both atoms' shortest: Ta–N 1.3 per nm² at 2.19 Å, O–Cd 2.7 per nm² at 2.27 Å, Ca–N 1.3 per nm² at 2.47 Å", "structure": {"cell_A": [[7.066, 0.0, 0.0], [0.0, 10.545, 0.0], [0.0, 0.0, 51.84]], "symbols": "N Cd C N N Cd C N N Cd C N N Cd C N N Cd C N N Cd C N N Cd C N N Cd C N N Cd C N N Cd C N N Cd C N N Cd C N N Cd C N N Cd C N N Cd C N N Cd C N N Cd C N N Cd C N N Cd C N N Cd C N N Cd C N N Cd C N N Cd C N N Cd C N N Cd C N N Cd C N N Cd C N N Cd C N O O Ca Ta O O Ca Ca Ta Ta O O O O O O O O O O Ca Ca Ta Ta O O O O Ca Ca Ta Ta O O O O O O O O O O Ca Ca Ta Ta O O O O Ca Ca Ta Ta O O O O O O O O O O Ca Ca Ta Ta O O O O Ca Ca Ta Ta O O O O O O O O O O Ca Ca Ta Ta O O O O Ca Ca Ta Ta O O O O O O O O Ca Ta O O", "substrate_atoms": 112, "positions_from_the_learned_potential_A": [[1.77, 1.88, 6.55], [0.0, 3.27, 6.95], [1.77, 0.7, 6.86], [1.77, 4.78, 7.2], [3.53, 3.13, 9.3], [1.77, 4.62, 9.64], [7.07, 1.98, 9.71], [0.0, 0.82, 10.12], [1.77, 4.31, 12.0], [0.0, 0.54, 12.48], [1.77, 3.17, 12.48], [1.77, 2.04, 12.95], [3.53, 0.22, 14.82], [1.77, 1.72, 15.3], [0.0, 4.36, 15.3], [0.0, 3.22, 15.77], [1.77, 1.4, 17.64], [0.0, 2.91, 18.12], [1.77, 0.27, 18.12], [1.77, 4.41, 18.59], [3.53, 2.61, 20.49], [1.76, 4.1, 20.92], [0.0, 1.47, 20.94], [0.0, 0.33, 21.39], [1.77, 3.92, 23.34], [7.05, 10.52, 23.74], [1.77, 2.8, 23.8], [1.77, 1.66, 24.27], [1.77, 7.15, 6.55], [0.0, 8.54, 6.95], [1.77, 5.98, 6.86], [1.77, 10.06, 7.2], [3.53, 8.4, 9.3], [1.77, 9.89, 9.64], [7.07, 7.25, 9.71], [0.0, 6.09, 10.12], [1.77, 9.58, 12.0], [0.0, 5.81, 12.48], [1.77, 8.45, 12.48], [1.77, 7.31, 12.95], [3.53, 5.49, 14.82], [1.77, 6.99, 15.3], [0.0, 9.63, 15.3], [0.0, 8.5, 15.77], [1.77, 6.68, 17.64], [0.0, 8.18, 18.12], [1.77, 5.54, 18.12], [1.77, 9.68, 18.59], [3.54, 7.89, 20.46], [1.77, 9.38, 20.94], [7.06, 6.74, 20.88], [7.06, 5.59, 21.3], [1.77, 9.12, 23.3], [7.05, 5.44, 23.64], [1.77, 7.95, 23.7], [1.76, 6.79, 24.07], [5.3, 1.88, 6.55], [3.54, 3.27, 6.95], [5.3, 0.7, 6.86], [5.3, 4.78, 7.2], [7.06, 3.13, 9.3], [5.3, 4.62, 9.64], [3.53, 1.98, 9.71], [3.53, 0.82, 10.12], [5.3, 4.31, 12.0], [3.53, 0.54, 12.48], [5.3, 3.17, 12.48], [5.3, 2.04, 12.95], [7.07, 0.22, 14.82], [5.3, 1.72, 15.3], [3.53, 4.36, 15.3], [3.53, 3.22, 15.77], [5.3, 1.4, 17.64], [3.53, 2.91, 18.12], [5.3, 0.27, 18.12], [5.3, 4.41, 18.59], [0.0, 2.61, 20.49], [5.3, 4.08, 20.94], [3.53, 1.47, 20.94], [3.53, 0.33, 21.39], [5.3, 3.9, 23.37], [3.55, 10.53, 23.74], [5.3, 2.71, 23.71], [5.3, 1.55, 24.06], [5.3, 7.15, 6.55], [3.54, 8.54, 6.95], [5.3, 5.98, 6.86], [5.3, 10.06, 7.2], [7.06, 8.4, 9.3], [5.3, 9.89, 9.64], [3.53, 7.25, 9.71], [3.53, 6.09, 10.12], [5.3, 9.58, 12.0], [3.53, 5.81, 12.48], [5.3, 8.45, 12.48], [5.3, 7.31, 12.95], [7.07, 5.49, 14.82], [5.3, 6.99, 15.3], [3.53, 9.63, 15.3], [3.53, 8.5, 15.77], [5.3, 6.68, 17.64], [3.53, 8.18, 18.12], [5.3, 5.54, 18.12], [5.3, 9.68, 18.59], [7.06, 7.89, 20.46], [5.3, 9.38, 20.95], [3.54, 6.74, 20.88], [3.54, 5.59, 21.3], [5.3, 9.08, 23.33], [3.54, 5.44, 23.64], [5.3, 7.92, 23.75], [5.3, 6.77, 24.15], [0.29, 0.13, 45.28], [3.25, 0.13, 45.29], [5.3, 1.24, 44.81], [1.77, 1.08, 44.75], [3.12, 2.68, 44.47], [0.42, 2.68, 44.47], [3.58, 9.14, 43.14], [7.02, 9.14, 43.15], [3.46, 3.85, 43.0], [0.08, 3.85, 43.0], [5.3, 0.14, 42.98], [1.77, 8.09, 42.81], [1.77, 4.74, 43.25], [5.3, 3.9, 43.58], [1.77, 0.55, 42.95], [5.3, 7.47, 43.0], [3.22, 2.61, 41.62], [3.88, 5.29, 41.71], [6.73, 5.29, 41.72], [0.31, 2.61, 41.62], [1.77, 6.63, 41.2], [5.3, 1.14, 41.02], [1.77, 1.22, 41.1], [5.3, 6.63, 41.36], [0.37, 0.02, 40.71], [6.66, 7.92, 40.71], [3.94, 7.92, 40.7], [3.16, 0.02, 40.71], [0.0, 3.91, 39.31], [3.54, 3.91, 39.31], [0.0, 9.18, 39.31], [3.53, 9.18, 39.31], [1.77, 5.26, 39.31], [5.3, 2.56, 39.31], [5.3, 9.96, 39.31], [1.77, 8.4, 39.32], [5.3, 5.84, 39.31], [1.77, 1.99, 39.31], [6.68, 7.88, 37.89], [0.39, 10.49, 37.89], [3.14, 10.49, 37.89], [3.93, 7.88, 37.89], [5.3, 1.27, 37.46], [1.77, 6.55, 37.46], [5.3, 6.55, 37.46], [1.77, 1.28, 37.46], [3.92, 5.22, 37.03], [3.15, 2.6, 37.04], [0.39, 2.6, 37.03], [6.68, 5.22, 37.03], [3.53, 9.19, 35.61], [0.0, 9.18, 35.61], [3.54, 3.91, 35.61], [0.0, 3.91, 35.61], [5.3, 10.53, 35.61], [1.77, 7.84, 35.61], [1.77, 4.69, 35.61], [5.3, 3.13, 35.61], [1.77, 0.56, 35.61], [5.3, 7.26, 35.61], [3.15, 2.6, 34.18], [3.93, 5.22, 34.18], [6.68, 5.22, 34.18], [0.39, 2.6, 34.18], [1.77, 6.54, 33.76], [5.3, 1.28, 33.76], [1.77, 1.27, 33.76], [5.3, 6.55, 33.76], [0.39, 10.49, 33.33], [6.68, 7.88, 33.33], [3.92, 7.88, 33.33], [3.15, 10.49, 33.33], [7.02, 4.06, 31.93], [3.58, 4.05, 31.94], [7.04, 9.13, 31.93], [3.56, 9.14, 31.93], [1.77, 5.32, 31.88], [5.3, 2.64, 31.96], [5.3, 10.01, 31.93], [1.77, 8.47, 31.92], [5.3, 5.89, 31.91], [1.77, 2.05, 31.89], [6.66, 7.91, 30.51], [0.38, 10.54, 30.51], [3.16, 10.54, 30.51], [3.94, 7.91, 30.51], [5.3, 1.18, 30.28], [1.77, 6.64, 29.97], [5.3, 6.66, 29.79], [1.77, 1.2, 30.14], [3.88, 5.32, 29.49], [3.24, 2.63, 29.63], [0.29, 2.63, 29.63], [6.72, 5.32, 29.49], [3.57, 9.25, 28.14], [7.03, 9.25, 28.14], [3.46, 3.84, 28.25], [0.08, 3.84, 28.25], [5.3, 0.2, 28.31], [1.77, 8.14, 28.42], [1.77, 4.73, 27.98], [5.3, 3.87, 27.67], [1.77, 0.68, 28.26], [5.3, 7.54, 28.2], [3.14, 2.66, 26.78], [0.4, 2.66, 26.78], [5.3, 1.4, 26.52], [1.77, 1.12, 26.37], [0.27, 0.02, 26.02], [3.26, 0.02, 26.02]], "relaxed_positions_A": [[1.77, 1.88, 6.55], [0.0, 3.27, 6.95], [1.77, 0.7, 6.86], [1.77, 4.78, 7.2], [3.53, 3.13, 9.3], [1.77, 4.62, 9.64], [7.07, 1.98, 9.71], [0.0, 0.82, 10.12], [1.77, 4.31, 12.0], [0.0, 0.54, 12.48], [1.77, 3.17, 12.48], [1.77, 2.04, 12.95], [3.53, 0.22, 14.82], [1.77, 1.72, 15.3], [0.0, 4.36, 15.3], [0.0, 3.22, 15.77], [1.77, 1.4, 17.64], [0.0, 2.91, 18.12], [1.77, 0.27, 18.12], [1.77, 4.41, 18.59], [3.53, 2.61, 20.49], [1.77, 4.11, 20.92], [0.0, 1.47, 20.95], [0.0, 0.33, 21.4], [1.77, 3.94, 23.33], [7.05, 10.52, 23.74], [1.77, 2.81, 23.79], [1.77, 1.67, 24.25], [1.77, 7.15, 6.55], [0.0, 8.54, 6.95], [1.77, 5.98, 6.86], [1.77, 10.06, 7.2], [3.53, 8.4, 9.3], [1.77, 9.89, 9.64], [7.07, 7.25, 9.71], [0.0, 6.09, 10.12], [1.77, 9.58, 12.0], [0.0, 5.81, 12.48], [1.77, 8.45, 12.48], [1.77, 7.31, 12.95], [3.53, 5.49, 14.82], [1.77, 6.99, 15.3], [0.0, 9.63, 15.3], [0.0, 8.5, 15.77], [1.77, 6.68, 17.64], [0.0, 8.18, 18.12], [1.77, 5.54, 18.12], [1.77, 9.68, 18.59], [3.54, 7.89, 20.45], [1.77, 9.38, 20.94], [7.06, 6.74, 20.89], [7.06, 5.6, 21.33], [1.77, 9.11, 23.28], [7.06, 5.43, 23.67], [1.77, 7.94, 23.71], [1.77, 6.79, 24.11], [5.3, 1.88, 6.55], [3.54, 3.27, 6.95], [5.3, 0.7, 6.86], [5.3, 4.78, 7.2], [7.06, 3.13, 9.3], [5.3, 4.62, 9.64], [3.53, 1.98, 9.71], [3.53, 0.82, 10.12], [5.3, 4.31, 12.0], [3.53, 0.54, 12.48], [5.3, 3.17, 12.48], [5.3, 2.04, 12.95], [7.07, 0.22, 14.82], [5.3, 1.72, 15.3], [3.53, 4.36, 15.3], [3.53, 3.22, 15.77], [5.3, 1.4, 17.64], [3.53, 2.91, 18.12], [5.3, 0.27, 18.12], [5.3, 4.41, 18.59], [0.0, 2.61, 20.49], [5.3, 4.1, 20.94], [3.53, 1.47, 20.95], [3.53, 0.33, 21.4], [5.3, 3.89, 23.35], [3.55, 10.52, 23.74], [5.3, 2.71, 23.7], [5.3, 1.54, 24.05], [5.3, 7.15, 6.55], [3.54, 8.54, 6.95], [5.3, 5.98, 6.86], [5.3, 10.06, 7.2], [7.06, 8.4, 9.3], [5.3, 9.89, 9.64], [3.53, 7.25, 9.71], [3.53, 6.09, 10.12], [5.3, 9.58, 12.0], [3.53, 5.81, 12.48], [5.3, 8.45, 12.48], [5.3, 7.31, 12.95], [7.07, 5.49, 14.82], [5.3, 6.99, 15.3], [3.53, 9.63, 15.3], [3.53, 8.5, 15.77], [5.3, 6.68, 17.64], [3.53, 8.18, 18.12], [5.3, 5.54, 18.12], [5.3, 9.68, 18.59], [7.06, 7.89, 20.45], [5.3, 9.38, 20.95], [3.54, 6.74, 20.89], [3.54, 5.6, 21.33], [5.3, 9.06, 23.31], [3.54, 5.43, 23.67], [5.3, 7.9, 23.75], [5.3, 6.76, 24.18], [0.29, 0.12, 45.27], [3.25, 0.12, 45.28], [5.3, 1.23, 44.8], [1.77, 1.07, 44.73], [3.12, 2.67, 44.46], [0.42, 2.67, 44.46], [3.58, 9.13, 43.13], [7.01, 9.13, 43.14], [3.46, 3.84, 42.99], [0.08, 3.84, 42.99], [5.3, 0.14, 42.97], [1.77, 8.09, 42.8], [1.77, 4.74, 43.24], [5.3, 3.9, 43.56], [1.77, 0.55, 42.94], [5.3, 7.46, 42.99], [3.22, 2.6, 41.61], [3.88, 5.29, 41.7], [6.73, 5.29, 41.7], [0.31, 2.6, 41.61], [1.77, 6.62, 41.18], [5.3, 1.13, 41.01], [1.77, 1.22, 41.09], [5.3, 6.62, 41.35], [0.37, 0.01, 40.7], [6.66, 7.91, 40.69], [3.94, 7.91, 40.69], [3.16, 0.01, 40.7], [0.0, 3.91, 39.3], [3.54, 3.9, 39.3], [0.0, 9.18, 39.3], [3.53, 9.18, 39.3], [1.77, 5.25, 39.3], [5.3, 2.56, 39.3], [5.3, 9.95, 39.3], [1.77, 8.4, 39.3], [5.3, 5.83, 39.3], [1.77, 1.98, 39.3], [6.68, 7.87, 37.88], [0.39, 10.48, 37.88], [3.14, 10.49, 37.88], [3.92, 7.87, 37.88], [5.3, 1.26, 37.45], [1.77, 6.54, 37.45], [5.3, 6.54, 37.45], [1.77, 1.27, 37.45], [3.92, 5.21, 37.02], [3.15, 2.6, 37.03], [0.39, 2.6, 37.02], [6.68, 5.22, 37.02], [3.53, 9.18, 35.6], [0.0, 9.18, 35.6], [3.53, 3.9, 35.6], [0.0, 3.9, 35.6], [5.3, 10.52, 35.6], [1.77, 7.83, 35.6], [1.77, 4.68, 35.6], [5.3, 3.13, 35.6], [1.77, 0.56, 35.6], [5.3, 7.25, 35.6], [3.14, 2.6, 34.17], [3.93, 5.21, 34.17], [6.68, 5.21, 34.17], [0.39, 2.6, 34.17], [1.77, 6.54, 33.75], [5.3, 1.27, 33.75], [1.77, 1.27, 33.74], [5.3, 6.54, 33.75], [0.39, 10.49, 33.32], [6.68, 7.87, 33.32], [3.92, 7.87, 33.32], [3.15, 10.49, 33.32], [7.02, 4.04, 31.93], [3.58, 4.04, 31.93], [7.05, 9.13, 31.91], [3.55, 9.13, 31.91], [1.77, 5.31, 31.87], [5.3, 2.61, 31.93], [5.3, 9.98, 31.91], [1.77, 8.44, 31.9], [5.3, 5.88, 31.9], [1.77, 2.03, 31.88], [6.67, 7.89, 30.5], [0.38, 10.53, 30.5], [3.15, 10.53, 30.5], [3.93, 7.89, 30.5], [5.3, 1.17, 30.26], [1.77, 6.64, 29.97], [5.3, 6.65, 29.79], [1.77, 1.2, 30.12], [3.88, 5.3, 29.48], [3.24, 2.61, 29.6], [0.29, 2.61, 29.6], [6.72, 5.3, 29.48], [3.57, 9.21, 28.11], [7.03, 9.21, 28.11], [3.46, 3.83, 28.23], [0.08, 3.83, 28.23], [5.3, 0.19, 28.29], [1.77, 8.12, 28.4], [1.77, 4.72, 27.95], [5.3, 3.85, 27.64], [1.77, 0.66, 28.23], [5.3, 7.51, 28.18], [3.14, 2.64, 26.76], [0.4, 2.64, 26.76], [5.3, 1.38, 26.51], [1.77, 1.11, 26.36], [0.27, 0.01, 25.99], [3.26, 0.01, 25.99]], "largest_force_eV_per_A": 0.057}, "notes_on_the_results": {"warnings": ["Ca₂Ta₂O₇'s bare levels, and so the dipole, are those of its partly filled plane, and may be far from a real surface's. So may the line-up, where the crystals hardly bond."]}, "run_times": ["structure search with the learned potential PET-MAD and D3 (222 atoms): 615 s on 16 vCPUs (AMD EPYC).", "r²SCAN+rVV10 potentials and edges of a bulk crystal in our DFT code, 2 runs (4 to 22 atoms): 4 to 8 s each on 16 vCPUs (AMD EPYC).", "HSE06 band edges of a bulk crystal in our DFT code (4 atoms): 6 s on 16 vCPUs (AMD EPYC).", "HSE06 band edges of a bulk crystal in our DFT code (22 atoms): 15 s on 60 vCPUs (Intel Xeon).", "r²SCAN+rVV10 relaxation of a slab in our DFT code, 3 runs (110 to 222 atoms): 93 to 715 s each on 16 vCPUs (Intel Xeon).", "r²SCAN+rVV10 single point of a slab in our DFT code, 3 runs (110 to 222 atoms): 41 to 209 s each on 16 vCPUs (AMD EPYC)."]}